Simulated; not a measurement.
{"formula": "ScTiIr", "space_group": "Pnma", "property": "Bader charges", "method": {"name": "r²SCAN, with Bader's analysis of the density", "program": "our DFT code", "known_error": "In our tests on over 100 crystals, our DFT code's and VASP's mean charges of an element differed by 0.01 e in the median, and by about 0.3 e at most, in perchlorates, where our DFT code's match a calculation with all the electrons."}, "notes": ["A Bader charge is not an oxidation state: in a salt it's usually smaller, and in an alloy it also counts how the atoms share the space.", "Our own script averages the atoms' charges, and gives any maximum of the density on a bond between two like atoms of a non-metal or metalloid to those atoms.", "Electrons between the atoms, as in an electride, count as an atom's unless the density has a maximum there.", "The values leave out spin–orbit coupling."], "structure": {"cell": {"a": 6.509, "b": 4.304, "c": 7.775}, "sites": [["Sc", "4c", 0.0128, 0.25, 0.1822], ["Ti", "4c", 0.1458, 0.25, 0.573], ["Ir", "4c", 0.267, 0.25, 0.9051]], "relaxed_in": "r²SCAN", "starting_structure": "a guess, made by putting other elements into another crystal's structure, and relaxing or resizing it with learned potentials"}, "values": {"mean_charges_e": {"Sc": 1.56, "Ti": 1.29, "Ir": -2.86}, "mean_basin_volumes_Å3": {"Sc": 11.3, "Ti": 11.0, "Ir": 32.1}}, "ground_state": {"method": "r²SCAN", "program": "our DFT code", "energy_above_hull_meV_per_atom": 0, "magnetic_order": "none"}, "run_times": {"this_property": ["Our DFT code, r²SCAN single point with Bader charges (12 atoms, 420 k-points): 15 s on 16 vCPUs (AMD EPYC)."]}}